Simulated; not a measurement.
{"formula": "TaNb12Pt3", "space_group": "Pmmm", "property": "plasma frequency and Fermi velocity", "method": {"name": "r²SCAN", "program": "The DFT code and BoltzTraP2 26.3.1", "known_error": "In our tests on 28 metals, its plasma frequencies missed the measured ones by 13% in the median and were mostly too high, most of all in the magnets Fe and FeSn, at 1.7 and 2.6 times the measured."}, "notes": ["BoltzTraP2 interpolated the bands from 2197 irreducible k-points. The sums over the Fermi surface are at 300 K, without spin–orbit coupling. The plasma frequency is Drude's, unscreened. All electrons are taken to have one mean free path λ, which isn't calculated. Correlations that make electrons heavier are left out."], "values": {"plasma_frequency_eV": 2.49, "rms_fermi_velocity_1e5_m_per_s": 2.1, "resistivity_times_mean_free_path_1e-16_ohm_m2": 18.7, "lowest_plasma_frequency_eV": 2.09, "highest_plasma_frequency_eV": 2.85, "resistivity_times_mean_free_path_along_best_axis_1e-16_ohm_m2": 15.1, "resistivity_times_mean_free_path_along_worst_axis_1e-16_ohm_m2": 25.4}, "structure": {"cell": {"a": 5.19, "b": 5.201, "c": 10.416}, "sites": [["Ta", "1a", 0, 0, 0], ["Nb", "2k", 0.2497, 0.5, 0], ["Nb", "2l", 0.2503, 0.5, 0.5], ["Nb", "2s", 0.5, 0, 0.1297], ["Nb", "2s", 0.5, 0, 0.3788], ["Nb", "4u", 0, 0.2491, 0.2504], ["Pt", "1c", 0, 0, 0.5], ["Pt", "2t", 0.5, 0.5, 0.2529]], "relaxed_in": "r²SCAN", "starting_structure": "a guess, made by putting other elements into another crystal's structure, and relaxing or resizing it with learned potentials"}, "ground_state": {"method": "r²SCAN", "program": "dft", "energy_above_hull_meV_per_atom": 7, "magnetic_order": "none"}, "notes_on_the_results": {"notes": ["The plasma frequency is 2.85 eV along a, 2.49 along b and 2.09 along c, with a root mean square of 2.49. On their own k-mesh, these sums have 0.95 states per eV and atom at the Fermi level.", "The resistivity times λ is 15.1 × 10⁻¹⁶ Ω m² along a, 18.4 along b and 25.4 along c, with a harmonic mean of 18.7."]}, "run_times": {"this_property": ["r²SCAN single point with band energies, 12 runs (16 atoms, 180 k-points): from 13 s (bands at 64 k-points) to 48 s (bands at 733 k-points) on 16 vCPUs, summing to 6.9 min.", "BoltzTraP2, band interpolation and Boltzmann transport, 5 runs (16 atoms): from 3 s (12 bands, 64 irreducible k-points) to 42 s (13 bands, 2,197 irreducible k-points) on 4 vCPUs (AMD EPYC), summing to 62 s.", "Together these used 1.9 vCPU-hours."]}}